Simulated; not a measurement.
{"formula": "IrIn5", "space_group": "I4/mcm", "property": "Bader charges", "method": {"name": "r²SCAN, with Bader's analysis of the density", "program": "our DFT code", "known_error": "In our tests on over 100 crystals, our DFT code's and VASP's mean charges of an element differed by 0.01 e in the median, and by about 0.3 e at most, in perchlorates, where our DFT code's match a calculation with all the electrons."}, "notes": ["Sites are numbered by element in the order of the structure's list, and are given only where an element's atoms differ by 0.05 e or more.", "A Bader charge is not an oxidation state: in a salt it's usually smaller, and in an alloy it also counts how the atoms share the space.", "Our own script averages the atoms' charges, and gives any maximum of the density on a bond between two like atoms of a non-metal or metalloid to those atoms.", "Electrons between the atoms, as in an electride, count as an atom's unless the density has a maximum there.", "The values leave out spin–orbit coupling."], "structure": {"cell": {"a": 7.148, "c": 10.635}, "sites": [["Ir", "4a", 0, 0, 0.25], ["In", "4c", 0, 0, 0], ["In", "16l", 0.1528, 0.6528, 0.1442]], "relaxed_in": "r²SCAN", "starting_structure": "a guess, made by putting other elements into a structure that a learned potential had relaxed, and scaling its cell"}, "values": {"mean_charges_e": {"Ir": -1.29, "In": 0.26}, "charges_of_unlike_sites_e": {"In1": 0.39, "In2": 0.23}, "mean_basin_volumes_Å3": {"Ir": 23.6, "In": 22.4}}, "ground_state": {"method": "r²SCAN", "program": "our DFT code", "energy_above_hull_meV_per_atom": 12, "magnetic_order": "none"}, "run_times": {"this_property": ["Our DFT code, r²SCAN single point with Bader charges (12 atoms, 7×7×7 k-mesh): 57 s on 4 vCPUs (Intel Xeon)."]}}